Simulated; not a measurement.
{"series": "A monolayer of NbOCl₂, of NbOI₂'s type", "what_changes": "the density of added electrons", "about": "These values are gathered from the members' own records, and the series may have further members that aren't given here. A pair of members is compared in the methods that have both. The methods disagree on it if two put it in opposite orders, each by more than any stated margin, and it's otherwise too close to tell if one is within that margin. Signs are counted likewise. A percentage is null where the mean size is within the margin. Agreement between methods doesn't show that they're right.", "quantities": [{"quantity": "the energy of the top of the reversal over the polar form, in meV per cell", "methods_and_checks": ["Plane-wave PAW DFT in VASP, for free-standing layers with static nuclei, each in its method's own structure. Each layer's type of structure is assumed, and it may never have been made in that form. The top of the reversal is the highest point of the path by which every cell reverses at once, with the lattice held and with no field or carriers. The response to carriers wasn't checked against measurements in these layers. The atoms are held."], "members": [{"member": "−10×10¹³ electrons/cm²", "r²SCAN+rVV10": 26.15, "PBEsol": 25.24, "LDA": 4.7}, {"member": "−3×10¹³ electrons/cm²", "r²SCAN+rVV10": 22.37, "PBEsol": 21.43, "LDA": 3.34}, {"member": "−1×10¹³ electrons/cm²", "r²SCAN+rVV10": 21.21, "PBEsol": 20.22, "LDA": 2.9}, {"member": "0×10¹³ electrons/cm²", "r²SCAN+rVV10": 20.62, "PBEsol": 19.6, "LDA": 2.68}, {"member": "+1×10¹³ electrons/cm²", "r²SCAN+rVV10": 17.37, "PBEsol": 16.39, "LDA": 1.45}, {"member": "+3×10¹³ electrons/cm²", "r²SCAN+rVV10": 10.97, "PBEsol": 10.03, "LDA": -1.0}], "agreement": {"margin": 0.05, "all methods": {"on_each_member's_sign": {"agree": 5, "disagree": 1}, "on_each_pair's_order": {"agree": 15, "disagree": 0}}, "PBEsol against r²SCAN+rVV10": {"on_each_member's_sign": {"agree": 6, "disagree": 0}, "on_each_pair's_order": {"agree": 15, "disagree": 0}, "mean_difference": -0.963, "mean_absolute_difference_as_percent_of_the_mean_size": 4.9, "mean_absolute_difference_in_changes_between_members_as_percent_of_their_mean_size": 0.8}, "LDA against r²SCAN+rVV10": {"on_each_member's_sign": {"agree": 5, "disagree": 1}, "on_each_pair's_order": {"agree": 15, "disagree": 0}, "mean_difference": -17.4, "mean_absolute_difference_as_percent_of_the_mean_size": 88.1, "mean_absolute_difference_in_changes_between_members_as_percent_of_their_mean_size": 62.4}}}]}